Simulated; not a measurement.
{"material": "P-6m2 MoP(10-10) on P6₃22 CaTa₄O₁₁(10-12)", "family": "metals on semiconductors and insulators", "design": {"substrate": "CaTa4O11", "film": "MoP", "fit": 1}, "method": "One abrupt interface between two stoichiometric slabs in vacuum, at 0 K, with the film strained to the substrate. Indices are on the axes of each space group's standard setting. Each crystal was relaxed beforehand in r²SCAN+rVV10 in VASP. The learned potential PET-MAD ranked its faces and endings, and with D3 chose the arrangement, and but for magnetic metals and some other magnets set the film's thinning and inner displacements and each slab's far face, which DFT holds as they are. r²SCAN+rVV10 in our DFT code (PAW, 480 eV, dipole correction) relaxed up to 6 Å on each side of the interface, and the same atoms of each slab alone, for up to three pairs of endings. The values are those of the pair with the highest work of separation less the cost of its two cuts, which is the potential's less what the bare slabs gain in DFT. Band edges are those of the unstrained bulk crystals in HSE06, plus any spin–orbit shift from r²SCAN in VASP, lined up by the atoms' potentials in each slab's middle, and followed to the interface along any field there.", "check_against_measurements": {"summary": "The barriers were compared with published measurements on 249 pairs, whatever face was measured and with a pair's two barriers related by its measured gap, and were 0.45 eV off for electrons and 0.53 for holes (root mean square), with the largest misses on wide gaps. Their differences between two substrates under one metal beat predicting none, though for electrons only narrowly without the gaps of over 5 eV, but those between two metals on one substrate didn't: they were 0.44 eV off against 0.38, though 70% of those measured at 0.2 eV or more had the right sign. The works were compared with those of 62 pairs, mostly from liquid drops on ceramics or glass and then raised by 28% (the median by which the solid metals' calculated surface energies exceed their liquids' measured surface tensions), and were 0.76 J/m² too high on average, most of all on nitrides, SiC and diamond, and their differences were worse than predicting none (1.04 against 0.54 J/m²). The dipole is unchecked. Where two metals' barriers were calculated to differ by 0.65 eV or more, the measured difference was typically a third of that, so a ranking of metals is the calculation's, and may not hold in real contacts. The 25 electron barriers that were calculated at 0.6 eV or less, with 1.5 eV or more for holes, were 0.5 eV too low on average. About a fifth of the library was added after this comparison: most of its magnets, ordered alloys and semimetals, every crystal of over 24 atoms, and those with Pr, Nd or a noble gas. Eleven electron barriers with those metals, seven of them Cr's, were then 0.77 eV off, or 0.43 without Cr on BN, which was 2.2 eV too low. Three more were stopped unfinished.", "properties": {"electron barrier": {"bar": "missed, with an error in a change of substrate of 0.63 eV, against a bar of 0.40 and 1.31 for predicting no change", "least_change_taken_as_resolved": "0.65 eV"}, "hole barrier": {"bar": "missed, with an error in a change of substrate of 0.80 eV, against a bar of 0.40 and 1.71 for predicting no change", "least_change_taken_as_resolved": "0.8 eV"}}, "failed": {"a barrier's change between two metals on one substrate": "an error of 0.44 eV, against a bar of 0.40 and 0.38 for predicting no change", "work of separation": "an error in a change of 1.04 J/m², against a bar of 0.45 and 0.54 for predicting no change"}}, "known_limit": "Against measurements of liquid metals on crystals with a gap, this method's works of separation did worse than predicting no change. They are those of ideal, clean faces, and can be many times the measured ones, above all on diamond, SiC and nitrides.", "warnings": ["Only those faces of CaTa₄O₁₁ that have small cells were tried, so it may have one of lower energy.", "Nothing tests how far the two crystals would react in time, or whether this interface could be grown. Other faces, endings or oxygen contents can give very different values."], "caution": "Some of these results are doubtful; see the notes after them.", "substrate": {"formula": "CaTa4O11", "space_group": "P6_322", "lattice_lengths_A": [6.202, 6.202, 12.276], "face": "(10-12)", "cells_in_the_ending": 1, "outer_planes_before_relaxing": "Ta₂O₂, O₆ at 0.6 Å, CaTaO at 1.0 Å, Ta₂O₃ at 1.6 Å", "on_the_relaxed_bare_face": "each element's outermost atom lies at a depth of 0.0 Å for O, 0.8 Å for Ta and 1.2 Å for Ca", "hse06_gap_eV": 4.95, "r2scan_rvv10_gap_without_spin_orbit_coupling_eV": 4.12, "spin_orbit_coupling_included": true, "bare_ionisation_energy_eV": 7.99, "bare_electron_affinity_eV": 3.03}, "film": {"formula": "MoP", "space_group": "P-6m2", "lattice_lengths_A": [3.229, 3.229, 3.18], "face": "(10-10)", "cells_in_the_ending": 1, "outer_planes_before_relaxing": "P, Mo at 0.9 Å, P at 2.8 Å", "on_the_relaxed_bare_face": "each element's outermost atom lies at a depth of 0.0 Å for P and 1.0 Å for Mo", "note": "The lattice lengths are the unstrained crystal's, and the bare levels the strained film's.", "bare_work_function_eV": 5.4}, "fit": "10 cells of MoP(10-10) on 1 of CaTa₄O₁₁(10-12), with [0001] along [1-210], in 101.2 Å² and 260 atoms; the film is strained by +1.0% and −2.5% in the plane and +0.8% along its normal", "values": {"electron_barrier_eV": 1.53, "hole_barrier_eV": 3.42, "work_of_separation_J_per_m2": 0.77, "shortest_distance_across_A": 1.63, "interface_dipole_eV": 0.83}, "standard_errors": {}, "definitions": {"electron_barrier_eV": "The substrate's conduction edge less the Fermi level.", "hole_barrier_eV": "The Fermi level less the substrate's valence edge.", "work_of_separation_J_per_m2": "The energy to part the interface into two relaxed slabs, with the film still strained.", "shortest_distance_across_A": "The shortest distance between an atom of the substrate and one of the film.", "interface_dipole_eV": "How far joining raises the film's levels against the substrate's, from where a common vacuum level puts them."}, "search": ["the learned potential PET-MAD, with D3's dispersion, relaxed 32 placings, and has a work of separation of 1.12 J/m² for this one", "CaTa₄O₁₁ ends, before relaxing and in one cell of its face, in Ta₂O₂, O₆ at 0.6 Å, CaTaO at 1.0 Å, Ta₂O₃ at 1.6 Å", "MoP ends, before relaxing and in one cell of its face, in P, Mo at 0.9 Å, P at 2.8 Å"], "other_endings": [], "bonding": "shortest distance across 1.63 Å (P–O, the film's atom first); contacts within 1.17 times their covalent radii and 0.7 Å of both atoms' shortest: P–O 3.0 per nm² at 1.63–1.64 Å, P–Ta 4.9 per nm² at 2.52–3.16 Å, P–Ca 1.0 per nm² at 2.86 Å, Mo–Ta 1.0 per nm² at 3.19 Å", "structure": {"cell_A": [[6.202, 0.0, 0.0], [0.0, 16.313, 0.0], [0.0, 0.0, 48.0]], "symbols": "O O Ta Ta O O O O O O Ca Ta O O Ta Ta O O O O Ca Ta O O O O O O Ta Ta O O O O Ta Ta O O O O O O Ca Ta O O Ta Ta O O O O Ca Ta O O O O O O Ta Ta O O O O Ta Ta O O O O O O Ca Ta O O Ta Ta O O O O Ca Ta O O O O O O Ta Ta O O O O Ta Ta O O O O O O Ca Ta O O Ta Ta O O O O Ca Ta O O O O O O Ta Ta O O O O Ta Ta O O O O O O Ca Ta O O Ta Ta O O O O Ca Ta O O O O O O Ta Ta O O Mo P Mo P Mo P Mo P Mo P Mo P Mo P Mo P Mo P Mo P Mo P Mo P Mo P Mo P Mo P Mo P Mo P Mo P Mo P Mo P Mo P Mo P Mo P Mo P Mo P Mo P Mo P Mo P Mo P Mo P Mo P Mo P Mo P Mo P Mo P Mo P Mo P Mo P Mo P Mo P Mo P Mo P Mo P Mo P Mo P Mo P Mo P Mo P Mo P Mo P", "substrate_atoms": 160, "positions_from_the_learned_potential_A": [[3.52, 1.74, 7.45], [0.89, 11.97, 7.59], [5.05, 0.98, 8.13], [4.06, 9.02, 8.1], [1.58, 6.74, 7.87], [5.7, 9.68, 7.58], [2.38, 3.98, 7.93], [1.93, 14.85, 8.0], [2.39, 9.68, 7.6], [0.6, 1.58, 7.67], [6.18, 13.73, 8.56], [2.89, 5.69, 8.53], [4.28, 7.17, 8.27], [4.72, 15.5, 8.41], [2.03, 2.24, 8.8], [0.97, 10.57, 8.66], [5.04, 1.66, 9.77], [4.06, 9.75, 9.72], [4.72, 4.85, 9.23], [3.99, 13.25, 9.49], [0.07, 6.83, 9.72], [2.9, 14.9, 9.5], [0.77, 3.16, 10.01], [2.21, 11.35, 10.05], [2.14, 5.8, 10.23], [2.45, 0.59, 9.74], [6.0, 11.69, 9.96], [1.39, 14.0, 10.35], [4.12, 11.6, 10.59], [5.05, 3.53, 10.56], [0.52, 9.09, 10.37], [3.1, 3.09, 10.43], [0.02, 4.86, 11.45], [3.63, 15.09, 11.56], [1.98, 4.36, 11.63], [1.06, 12.55, 11.61], [4.66, 10.33, 11.99], [3.06, 12.35, 12.05], [5.6, 7.31, 11.99], [5.12, 2.34, 12.15], [5.41, 12.98, 12.0], [3.88, 4.76, 12.03], [3.16, 0.92, 12.35], [0.02, 9.19, 12.27], [1.0, 10.89, 12.57], [1.59, 2.92, 12.79], [5.33, 5.7, 13.06], [3.97, 13.86, 13.06], [1.57, 5.7, 13.06], [1.54, 13.86, 13.06], [1.59, 8.48, 13.32], [1.0, 0.51, 13.54], [3.1, 10.37, 13.73], [0.0, 2.21, 13.73], [3.87, 6.58, 14.06], [5.43, 14.73, 14.06], [5.2, 9.15, 14.09], [5.61, 4.07, 14.1], [3.1, 15.36, 14.12], [4.61, 1.19, 14.31], [1.12, 15.13, 14.51], [1.99, 6.97, 14.51], [3.69, 12.61, 14.54], [6.2, 6.56, 14.69], [3.1, 8.38, 15.47], [0.59, 2.33, 15.62], [5.09, 7.97, 15.64], [4.22, 16.12, 15.64], [1.51, 13.75, 15.84], [0.0, 15.89, 16.03], [2.51, 10.87, 16.06], [2.1, 5.79, 16.06], [2.33, 0.21, 16.1], [0.77, 8.36, 16.1], [6.2, 4.57, 16.42], [3.1, 12.73, 16.42], [4.1, 14.43, 16.62], [4.69, 6.46, 16.84], [2.23, 9.24, 17.1], [0.87, 1.08, 17.1], [4.67, 9.24, 17.1], [4.64, 1.08, 17.1], [4.69, 12.01, 17.36], [4.1, 4.05, 17.58], [0.0, 13.91, 17.77], [3.1, 5.75, 17.77], [0.77, 10.11, 18.1], [2.33, 1.96, 18.1], [2.1, 12.69, 18.13], [2.51, 7.6, 18.14], [6.2, 2.58, 18.16], [1.51, 4.73, 18.35], [4.22, 2.35, 18.55], [5.09, 10.51, 18.55], [0.59, 16.14, 18.58], [3.1, 10.1, 18.73], [0.0, 11.92, 19.51], [3.69, 5.87, 19.66], [1.99, 11.5, 19.69], [1.12, 3.35, 19.69], [4.61, 0.97, 19.88], [3.1, 3.12, 20.08], [5.61, 14.41, 20.1], [5.2, 9.32, 20.11], [5.43, 3.74, 20.14], [3.87, 11.9, 20.14], [3.1, 8.11, 20.47], [6.2, 16.26, 20.47], [1.0, 1.65, 20.66], [1.59, 10.0, 20.88], [5.33, 12.78, 21.14], [3.97, 4.62, 21.14], [1.57, 12.78, 21.14], [1.54, 4.62, 21.14], [1.59, 15.55, 21.4], [0.98, 7.58, 21.64], [3.14, 1.15, 21.79], [6.18, 9.32, 21.79], [3.88, 13.67, 22.15], [5.44, 5.5, 22.17], [5.19, 16.23, 22.16], [5.6, 11.13, 22.2], [3.09, 6.12, 22.17], [4.6, 8.27, 22.4], [1.12, 5.93, 22.61], [1.98, 14.06, 22.55], [3.7, 3.42, 22.7], [0.0, 13.61, 22.76], [3.11, 15.49, 23.5], [0.54, 9.41, 23.72], [5.07, 14.95, 23.69], [4.16, 6.88, 23.69], [1.52, 4.46, 24.05], [6.18, 6.66, 24.15], [2.7, 1.69, 24.27], [2.09, 12.8, 24.06], [2.26, 7.19, 24.14], [0.77, 15.44, 24.11], [6.14, 11.65, 24.63], [3.13, 3.55, 24.58], [4.15, 5.2, 24.7], [4.66, 13.53, 24.9], [2.23, 16.29, 25.14], [0.72, 8.25, 25.21], [4.64, 16.26, 25.17], [4.55, 8.08, 25.18], [4.92, 2.87, 25.46], [4.0, 11.18, 25.8], [6.2, 4.82, 25.74], [2.85, 12.82, 25.82], [0.78, 1.0, 25.91], [2.3, 8.98, 25.96], [2.66, 3.69, 26.61], [2.4, 14.69, 26.09], [6.02, 9.65, 26.26], [1.35, 12.01, 26.4], [4.06, 9.44, 26.5], [5.22, 1.28, 26.37], [0.24, 6.93, 26.79], [3.21, 0.73, 26.93], [1.49, 5.32, 40.55], [3.04, 6.95, 39.83], [1.49, 6.96, 37.92], [3.04, 8.59, 36.99], [1.49, 5.32, 35.11], [3.04, 6.96, 34.17], [1.49, 6.93, 32.29], [3.06, 8.55, 31.39], [1.5, 8.53, 29.59], [3.09, 6.98, 28.38], [1.49, 2.06, 40.55], [3.04, 3.69, 39.83], [1.49, 3.69, 37.92], [3.04, 5.33, 36.99], [1.49, 2.06, 35.11], [3.04, 3.69, 34.17], [1.48, 3.7, 32.28], [3.05, 5.31, 31.3], [1.5, 5.31, 29.48], [2.93, 3.7, 28.24], [1.49, 15.11, 40.55], [3.04, 0.43, 39.83], [1.49, 0.43, 37.92], [3.04, 2.06, 36.99], [1.49, 15.11, 35.11], [3.04, 0.43, 34.17], [1.48, 0.44, 32.3], [3.03, 2.08, 31.36], [1.46, 2.1, 29.55], [3.0, 0.48, 28.55], [1.49, 11.85, 40.55], [3.04, 13.48, 39.83], [1.49, 13.48, 37.92], [3.04, 15.11, 36.99], [1.49, 11.85, 35.11], [3.04, 13.48, 34.17], [1.49, 13.48, 32.31], [3.02, 15.12, 31.37], [1.48, 15.1, 29.54], [3.12, 13.44, 28.49], [1.49, 8.58, 40.55], [3.04, 10.21, 39.83], [1.49, 10.22, 37.92], [3.04, 11.85, 36.99], [1.49, 8.59, 35.11], [3.04, 10.22, 34.17], [1.5, 10.2, 32.31], [3.04, 11.85, 31.39], [1.48, 11.86, 29.58], [3.03, 10.2, 28.68], [4.59, 5.32, 40.55], [6.14, 6.95, 39.83], [4.59, 6.96, 37.92], [6.14, 8.59, 36.99], [4.59, 5.32, 35.11], [6.14, 6.96, 34.17], [4.59, 6.93, 32.29], [6.14, 8.56, 31.39], [4.62, 8.55, 29.53], [0.01, 6.95, 28.41], [4.59, 2.06, 40.55], [6.14, 3.69, 39.83], [4.59, 3.69, 37.92], [6.14, 5.33, 36.99], [4.59, 2.06, 35.11], [6.14, 3.69, 34.17], [4.58, 3.7, 32.29], [6.13, 5.32, 31.3], [4.58, 5.31, 29.42], [6.12, 3.66, 28.41], [4.59, 15.11, 40.55], [6.14, 0.43, 39.83], [4.59, 0.43, 37.92], [6.14, 2.06, 36.99], [4.59, 15.11, 35.11], [6.14, 0.43, 34.17], [4.58, 0.44, 32.3], [6.11, 2.08, 31.36], [4.55, 2.12, 29.5], [6.08, 0.45, 28.61], [4.59, 11.85, 40.55], [6.14, 13.48, 39.83], [4.59, 13.48, 37.92], [6.14, 15.11, 36.99], [4.59, 11.85, 35.11], [6.14, 13.48, 34.17], [4.59, 13.48, 32.31], [6.14, 15.12, 31.38], [4.58, 15.11, 29.58], [6.11, 13.51, 28.56], [4.59, 8.58, 40.55], [6.14, 10.21, 39.83], [4.59, 10.22, 37.92], [6.14, 11.85, 36.99], [4.59, 8.59, 35.11], [6.14, 10.22, 34.17], [4.59, 10.21, 32.31], [6.16, 11.85, 31.41], [4.64, 11.83, 29.6], [6.18, 10.18, 28.7]], "relaxed_positions_A": [[3.52, 1.74, 7.45], [0.89, 11.97, 7.59], [5.05, 0.98, 8.13], [4.06, 9.02, 8.1], [1.58, 6.74, 7.87], [5.7, 9.68, 7.58], [2.38, 3.98, 7.93], [1.93, 14.85, 8.0], [2.39, 9.68, 7.6], [0.6, 1.58, 7.67], [6.18, 13.73, 8.56], [2.89, 5.69, 8.53], [4.28, 7.17, 8.27], [4.72, 15.5, 8.41], [2.03, 2.24, 8.8], [0.97, 10.57, 8.66], [5.04, 1.66, 9.77], [4.06, 9.75, 9.72], [4.72, 4.85, 9.23], [3.99, 13.25, 9.49], [0.07, 6.83, 9.72], [2.9, 14.9, 9.5], [0.77, 3.16, 10.01], [2.21, 11.35, 10.05], [2.14, 5.8, 10.23], [2.45, 0.59, 9.74], [6.0, 11.69, 9.96], [1.39, 14.0, 10.35], [4.12, 11.6, 10.59], [5.05, 3.53, 10.56], [0.52, 9.09, 10.37], [3.1, 3.09, 10.43], [0.02, 4.86, 11.45], [3.63, 15.09, 11.56], [1.98, 4.36, 11.63], [1.06, 12.55, 11.61], [4.66, 10.33, 11.99], [3.06, 12.35, 12.05], [5.6, 7.31, 11.99], [5.12, 2.34, 12.15], [5.41, 12.98, 12.0], [3.88, 4.76, 12.03], [3.16, 0.92, 12.35], [0.02, 9.19, 12.27], [1.0, 10.89, 12.57], [1.59, 2.92, 12.79], [5.33, 5.7, 13.06], [3.97, 13.86, 13.06], [1.57, 5.7, 13.06], [1.54, 13.86, 13.06], [1.59, 8.48, 13.32], [1.0, 0.51, 13.54], [3.1, 10.37, 13.73], [0.0, 2.21, 13.73], [3.87, 6.58, 14.06], [5.43, 14.73, 14.06], [5.2, 9.15, 14.09], [5.61, 4.07, 14.1], [3.1, 15.36, 14.12], [4.61, 1.19, 14.31], [1.12, 15.13, 14.51], [1.99, 6.97, 14.51], [3.69, 12.61, 14.54], [6.2, 6.56, 14.69], [3.1, 8.38, 15.47], [0.59, 2.33, 15.62], [5.09, 7.97, 15.64], [4.22, 16.12, 15.64], [1.51, 13.75, 15.84], [0.0, 15.89, 16.03], [2.51, 10.87, 16.06], [2.1, 5.79, 16.06], [2.33, 0.21, 16.1], [0.77, 8.36, 16.1], [6.2, 4.57, 16.42], [3.1, 12.73, 16.42], [4.1, 14.43, 16.62], [4.69, 6.46, 16.84], [2.23, 9.24, 17.1], [0.87, 1.08, 17.1], [4.67, 9.24, 17.1], [4.64, 1.08, 17.1], [4.69, 12.01, 17.36], [4.1, 4.05, 17.58], [0.0, 13.91, 17.77], [3.1, 5.75, 17.77], [0.77, 10.11, 18.1], [2.33, 1.96, 18.1], [2.1, 12.69, 18.13], [2.51, 7.6, 18.14], [6.2, 2.58, 18.16], [1.51, 4.73, 18.35], [4.22, 2.35, 18.55], [5.09, 10.51, 18.55], [0.59, 16.14, 18.58], [3.1, 10.1, 18.73], [0.0, 11.92, 19.51], [3.69, 5.87, 19.66], [1.99, 11.5, 19.69], [1.12, 3.35, 19.69], [4.61, 0.97, 19.88], [3.1, 3.12, 20.08], [5.61, 14.41, 20.1], [5.2, 9.32, 20.11], [5.43, 3.74, 20.14], [3.87, 11.9, 20.14], [3.1, 8.11, 20.47], [6.2, 16.26, 20.47], [1.0, 1.65, 20.66], [1.59, 10.0, 20.88], [5.33, 12.78, 21.14], [3.97, 4.62, 21.14], [1.57, 12.78, 21.14], [1.54, 4.62, 21.14], [1.59, 15.55, 21.4], [0.97, 7.56, 21.61], [3.14, 1.13, 21.83], [6.19, 9.31, 21.8], [3.88, 13.67, 22.15], [5.43, 5.5, 22.17], [5.2, 16.21, 22.15], [5.6, 11.13, 22.19], [3.09, 6.13, 22.16], [4.6, 8.28, 22.4], [1.13, 5.94, 22.62], [1.97, 14.07, 22.58], [3.7, 3.41, 22.68], [-0.0, 13.62, 22.75], [3.1, 15.49, 23.52], [0.62, 9.37, 23.67], [5.06, 14.95, 23.71], [4.18, 6.88, 23.7], [1.52, 4.44, 24.02], [6.19, 6.64, 24.16], [2.67, 1.68, 24.25], [2.07, 12.79, 24.06], [2.26, 7.16, 24.1], [0.78, 15.41, 24.11], [6.13, 11.63, 24.66], [3.13, 3.53, 24.56], [4.14, 5.19, 24.68], [4.65, 13.53, 24.9], [2.23, 16.29, 25.16], [0.77, 8.24, 25.21], [4.62, 16.27, 25.18], [4.53, 8.04, 25.2], [4.88, 2.85, 25.45], [3.98, 11.17, 25.79], [6.19, 4.79, 25.71], [2.83, 12.8, 25.83], [0.76, 1.0, 25.89], [2.31, 8.95, 26.0], [2.59, 3.7, 26.57], [2.39, 14.67, 26.1], [6.03, 9.67, 26.11], [1.34, 12.0, 26.44], [4.11, 9.43, 26.51], [5.21, 1.28, 26.41], [0.26, 6.94, 26.8], [3.18, 0.71, 26.95], [1.48, 5.31, 40.58], [3.03, 6.94, 39.86], [1.48, 6.95, 37.95], [3.02, 8.58, 37.01], [1.48, 5.32, 35.13], [3.03, 6.95, 34.19], [1.48, 6.91, 32.32], [3.04, 8.54, 31.4], [1.5, 8.53, 29.55], [3.08, 6.96, 28.37], [1.48, 2.05, 40.58], [3.03, 3.68, 39.86], [1.48, 3.69, 37.95], [3.02, 5.32, 37.01], [1.48, 2.05, 35.13], [3.03, 3.69, 34.19], [1.47, 3.7, 32.3], [3.04, 5.31, 31.32], [1.5, 5.26, 29.48], [2.91, 3.7, 28.18], [1.48, 15.1, 40.58], [3.03, 0.42, 39.86], [1.48, 0.42, 37.95], [3.02, 2.06, 37.01], [1.48, 15.1, 35.13], [3.03, 0.42, 34.19], [1.47, 0.45, 32.32], [3.01, 2.08, 31.37], [1.44, 2.13, 29.53], [3.0, 0.49, 28.56], [1.48, 11.84, 40.58], [3.03, 13.47, 39.86], [1.48, 13.47, 37.95], [3.02, 15.11, 37.01], [1.48, 11.84, 35.13], [3.03, 13.47, 34.19], [1.48, 13.48, 32.33], [3.01, 15.12, 31.39], [1.47, 15.07, 29.54], [3.11, 13.42, 28.5], [1.48, 8.58, 40.58], [3.03, 10.21, 39.86], [1.48, 10.21, 37.95], [3.02, 11.84, 37.01], [1.48, 8.58, 35.13], [3.03, 10.21, 34.19], [1.48, 10.19, 32.32], [3.03, 11.84, 31.42], [1.47, 11.87, 29.57], [3.04, 10.19, 28.67], [4.58, 5.31, 40.58], [6.13, 6.94, 39.86], [4.58, 6.95, 37.95], [6.13, 8.58, 37.01], [4.58, 5.32, 35.13], [6.13, 6.95, 34.19], [4.58, 6.92, 32.31], [6.15, 8.54, 31.4], [4.6, 8.52, 29.53], [-0.01, 6.9, 28.4], [4.58, 2.05, 40.58], [6.13, 3.68, 39.86], [4.58, 3.69, 37.95], [6.13, 5.32, 37.01], [4.58, 2.05, 35.13], [6.13, 3.69, 34.19], [4.57, 3.7, 32.31], [6.12, 5.3, 31.32], [4.57, 5.28, 29.42], [6.1, 3.63, 28.32], [4.58, 15.1, 40.58], [6.13, 0.42, 39.86], [4.58, 0.42, 37.95], [6.13, 2.06, 37.01], [4.58, 15.1, 35.13], [6.13, 0.42, 34.19], [4.57, 0.44, 32.32], [6.11, 2.07, 31.38], [4.54, 2.15, 29.49], [6.08, 0.43, 28.62], [4.58, 11.84, 40.58], [6.13, 13.47, 39.86], [4.58, 13.47, 37.95], [6.13, 15.11, 37.01], [4.58, 11.84, 35.13], [6.13, 13.47, 34.19], [4.58, 13.49, 32.33], [6.14, 15.12, 31.41], [4.57, 15.09, 29.57], [6.1, 13.52, 28.51], [4.58, 8.58, 40.58], [6.13, 10.21, 39.86], [4.58, 10.21, 37.95], [6.13, 11.84, 37.01], [4.58, 8.58, 35.13], [6.13, 10.21, 34.19], [4.58, 10.19, 32.32], [6.14, 11.84, 31.42], [4.62, 11.82, 29.6], [6.12, 10.19, 28.65]], "largest_force_eV_per_A": 0.045}, "notes_on_the_results": {"warnings": ["Alone, the slab of CaTa₄O₁₁ has rearranged, moving an atom of O by 2.0 Å. Its bare levels are that slab's, and the work is measured against it."]}, "run_times": ["structure search with the learned potential PET-MAD and D3 (260 atoms): 678 s on 16 vCPUs (AMD EPYC).", "r²SCAN+rVV10 potentials and edges of a bulk crystal in our DFT code (32 atoms): 14 s on 16 vCPUs (AMD EPYC).", "HSE06 band edges of a bulk crystal in our DFT code (32 atoms): 20 s on 60 vCPUs (AMD EPYC).", "r²SCAN+rVV10 relaxation of a slab in our DFT code, 3 runs (100 to 260 atoms): 289 to 2,576 s each on 16 vCPUs (Intel Xeon).", "r²SCAN+rVV10 single point of a slab in our DFT code (260 atoms): 307 s on 60 vCPUs (Intel Xeon).", "r²SCAN+rVV10 single point of a slab in our DFT code, 2 runs (100 to 160 atoms): 83 to 233 s each on 16 vCPUs (Intel Xeon)."]}